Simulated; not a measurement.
{"formula": "GdAuO3", "space_group": "Pbcm", "property": "magnetic ground state among collinear orders", "method": {"name": "r²SCAN", "program": "dft", "known_error": "On compounds whose moments are Gd's in our tests, it told rightly whether a magnet has a net moment or is an antiferromagnet in 74 of 88, and gave a net moment to 14 of the 68 antiferromagnets. Its competing phases and elements may have used any of our builds. Put on one zero, their energies agreed within 0.13 meV per atom in nine of ten, but about one magnetic run in fifty ended in another state."}, "notes": ["The moments are spins alone, and a site's is that within a sphere whose radius is about 0.4 of its atom's shortest bond.", "The values with spin–orbit coupling rest on a further run, with no atom moved and the spins started along c. All the others leave it out.", "The gap in r²SCAN is typically 20 to 30% too narrow, by our tests."], "caution": "Some of these results are doubtful; see the notes after them.", "structure": {"cell": {"a": 3.857, "b": 12.796, "c": 5.58}, "sites": [["Gd", "4d", 0.236, 0.0781, 0.25], ["Au", "4d", 0.4404, 0.8303, 0.25], ["O", "4c", 0.3013, 0.25, 0], ["O", "8e", 0.244, 0.5767, 0.5015]], "relaxed_in": "r²SCAN", "starting_structure": "a guess, made by putting other elements into another crystal's structure, and relaxing or resizing it with learned potentials"}, "values": {"magnetic_order": "antiferromagnetic", "kind_of_order_is_decided_in_this_method": true, "net_moment_μB_per_formula_unit": 0.0, "site_moments_μB": {"Gd": [6.87, -6.87]}, "with_spin_orbit": {"sizes_of_spin_moments_μB": {"Gd": 6.84}}, "without_it_on_the_same_k_points": {"sizes_of_spin_moments_μB": {"Gd": 6.87}}, "list_of_orders": [{"order": "the ground state's order (spins opposed in all of the Gd–Gd pairs at 3.86 Å, all at 3.88 Å, all at 5.21 Å and none at 6.65 Å)", "energy_meV_per_magnetic_atom": -1.1}, {"order": "spins opposed in all of the Gd–Gd pairs at 3.86 Å, all at 3.88 Å, none at 5.21 Å and all at 6.65 Å", "energy_meV_per_magnetic_atom": -1.1}, {"order": "spins opposed in all of the Gd–Gd pairs at 3.86 Å, half at 3.88 Å, half at 5.21 Å and none at 6.65 Å", "energy_meV_per_magnetic_atom": -0.9}, {"order": "spins opposed in all of the Gd–Gd pairs at 3.86 Å, half at 3.88 Å, half at 5.21 Å and half at 6.65 Å", "energy_meV_per_magnetic_atom": -0.8}, {"order": "parallel spins", "energy_meV_per_magnetic_atom": 0}]}, "ground_state": {"method": "r²SCAN", "program": "dft", "energy_above_hull_meV_per_atom": 0}, "notes_on_the_results": {"notes": ["By their coarse meshes of k-points, the list's energies can be several meV off.", "Spins are opposed in all of the Gd–Gd pairs at 3.86 Å and in all at 3.88 Å. The spins form (102) layers 1.2 Å apart, two up and two down. The pairs that O bridges at over 140° are Gd–O–Gd at 5.21 Å (169°), all opposed.", "This is the lowest state found from 15 collinear starts. The list's distances and energies, per Gd, are from rougher runs with fewer k-points, on the structure relaxed from parallel spins. With the full k-points, and relaxed only where that promised a gain, this state lies 1.1 meV per Gd below parallel spins. Relaxing this order promised next to no gain, so its structure is the one to which the parallel start relaxed. The list leaves out further states, from −0.8 up."]}}